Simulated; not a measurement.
{"material": "R32 Ni₃Se₂(10-11) on Pa-3 PtP₂(100)", "family": "metals on semiconductors and insulators", "design": {"substrate": "PtP2", "film": "Ni3Se2", "fit": 1}, "method": "One abrupt interface between two stoichiometric slabs in vacuum, at 0 K, with the film strained to the substrate. Indices are on the axes of each space group's standard setting. Each crystal was relaxed beforehand in r²SCAN+rVV10 in VASP. The learned potential PET-MAD ranked its faces and endings, and with D3 chose the arrangement, and but for magnetic metals and some other magnets set the film's thinning and inner displacements and each slab's far face, which DFT holds as they are. r²SCAN+rVV10 in our DFT code (PAW, 480 eV, dipole correction) relaxed up to 6 Å on each side of the interface, and the same atoms of each slab alone, for up to three pairs of endings. The values are those of the pair with the highest work of separation less the cost of its two cuts, which is the potential's less what the bare slabs gain in DFT. Band edges are those of the unstrained bulk crystals in HSE06, plus any spin–orbit shift from r²SCAN in VASP, lined up by the atoms' potentials in each slab's middle, and followed to the interface along any field there.", "check_against_measurements": {"summary": "The barriers were compared with published measurements on 249 pairs, whatever face was measured and with a pair's two barriers related by its measured gap, and were 0.45 eV off for electrons and 0.53 for holes (root mean square), with the largest misses on wide gaps. Their differences between two substrates under one metal beat predicting none, though for electrons only narrowly without the gaps of over 5 eV, but those between two metals on one substrate didn't: they were 0.44 eV off against 0.38, though 70% of those measured at 0.2 eV or more had the right sign. The works were compared with those of 62 pairs, mostly from liquid drops on ceramics or glass and then raised by 28% (the median by which the solid metals' calculated surface energies exceed their liquids' measured surface tensions), and were 0.76 J/m² too high on average, most of all on nitrides, SiC and diamond, and their differences were worse than predicting none (1.04 against 0.54 J/m²). The dipole is unchecked. Where two metals' barriers were calculated to differ by 0.65 eV or more, the measured difference was typically a third of that, so a ranking of metals is the calculation's, and may not hold in real contacts. The 25 electron barriers that were calculated at 0.6 eV or less, with 1.5 eV or more for holes, were 0.5 eV too low on average. About a fifth of the library was added after this comparison: most of its magnets, ordered alloys and semimetals, every crystal of over 24 atoms, and those with Pr, Nd or a noble gas. Eleven electron barriers with those metals, seven of them Cr's, were then 0.77 eV off, or 0.43 without Cr on BN, which was 2.2 eV too low. Three more were stopped unfinished.", "properties": {"electron barrier": {"bar": "missed, with an error in a change of substrate of 0.63 eV, against a bar of 0.40 and 1.31 for predicting no change", "least_change_taken_as_resolved": "0.65 eV"}, "hole barrier": {"bar": "missed, with an error in a change of substrate of 0.80 eV, against a bar of 0.40 and 1.71 for predicting no change", "least_change_taken_as_resolved": "0.8 eV"}}, "failed": {"a barrier's change between two metals on one substrate": "an error of 0.44 eV, against a bar of 0.40 and 0.38 for predicting no change", "work of separation": "an error in a change of 1.04 J/m², against a bar of 0.45 and 0.54 for predicting no change"}}, "known_limit": "Against measurements of liquid metals on crystals with a gap, this method's works of separation did worse than predicting no change. They are those of ideal, clean faces, and can be many times the measured ones, above all on diamond, SiC and nitrides.", "warnings": ["Nothing tests how far the two crystals would react in time, or whether this interface could be grown. Other faces, endings or oxygen contents can give very different values."], "caution": "Some of these results are doubtful; see the notes after them.", "substrate": {"formula": "PtP2", "space_group": "Pa-3", "lattice_lengths_A": [5.713, 5.713, 5.713], "face": "(100)", "cells_in_the_ending": 1, "outer_planes_before_relaxing": "P₂, Pt₂ at 0.6 Å, P₂ at 1.3 Å, P₂ at 2.9 Å", "on_the_relaxed_bare_face": "each element's outermost atom lies at a depth of 0.0 Å for P and 0.7 Å for Pt", "hse06_gap_eV": 1.76, "r2scan_rvv10_gap_without_spin_orbit_coupling_eV": 1.41, "spin_orbit_coupling_included": true, "bare_ionisation_energy_eV": 6.14, "bare_electron_affinity_eV": 4.38}, "film": {"formula": "Ni3Se2", "space_group": "R32", "lattice_lengths_A": [5.96, 5.96, 7.173], "face": "(10-11)", "cells_in_the_ending": 1, "outer_planes_before_relaxing": "NiSe, Ni at 1.1 Å, NiSe at 2.1 Å", "on_the_relaxed_bare_face": "each element's outermost atom lies at a depth of 0.0 Å for Se and 0.4 Å for Ni", "note": "The lattice lengths are the unstrained crystal's, and the bare levels the strained film's.", "bare_work_function_eV": 4.66}, "fit": "2 cells of Ni₃Se₂(10-11) on 1 of PtP₂(100), with [10-1-2] along [010], in 32.6 Å² and 78 atoms; the film is strained by −3.0% and −4.1% in the plane and +3.8% along its normal", "values": {"electron_barrier_eV": 1.02, "hole_barrier_eV": 0.74, "work_of_separation_J_per_m2": 2.0, "shortest_distance_across_A": 2.17, "interface_dipole_eV": -0.74}, "standard_errors": {}, "definitions": {"electron_barrier_eV": "The substrate's conduction edge less the Fermi level.", "hole_barrier_eV": "The Fermi level less the substrate's valence edge.", "work_of_separation_J_per_m2": "The energy to part the interface into two relaxed slabs, with the film still strained.", "shortest_distance_across_A": "The shortest distance between an atom of the substrate and one of the film.", "interface_dipole_eV": "How far joining raises the film's levels against the substrate's, from where a common vacuum level puts them."}, "search": ["the learned potential PET-MAD, with D3's dispersion, relaxed 32 placings, and has a work of separation of 2.22 J/m² for this one", "PtP₂ ends, before relaxing and in one cell of its face, in P₂, Pt₂ at 0.6 Å, P₂ at 1.3 Å, P₂ at 2.9 Å", "Ni₃Se₂ ends, before relaxing and in one cell of its face, in NiSe, Ni at 1.1 Å, NiSe at 2.1 Å", "Ni₃Se₂ is chiral, and the search may have laid it in either hand"], "other_endings": [], "bonding": "shortest distance across 2.17 Å (Ni–P, the film's atom first); contacts within 1.17 times their covalent radii and 0.7 Å of both atoms' shortest: Ni–P 6.1 per nm² at 2.17–2.23 Å, Se–Pt 6.1 per nm² at 2.65–2.72 Å", "structure": {"cell_A": [[5.713, 0.0, 0.0], [0.0, 5.713, 0.0], [0.0, 0.0, 48.0]], "symbols": "P P Pt Pt P P P P Pt Pt P P P P Pt Pt P P P P Pt Pt P P P P Pt Pt P P P P Pt Pt P P P P Pt Pt P P P P Pt Pt P P Se Ni Ni Ni Se Se Ni Ni Ni Se Se Ni Ni Ni Se Se Ni Ni Ni Se Se Ni Ni Ni Se Se Ni Ni Ni Se", "substrate_atoms": 48, "positions_from_the_learned_potential_A": [[3.55, 3.59, 6.89], [5.02, 0.73, 6.88], [5.67, 2.86, 7.56], [2.9, 0.0, 7.57], [2.22, 2.24, 7.99], [0.63, 5.1, 7.99], [3.49, 5.07, 9.71], [5.08, 2.22, 9.71], [0.0, 5.71, 10.32], [2.85, 2.85, 10.32], [2.22, 0.64, 10.93], [0.64, 3.49, 10.93], [3.48, 3.48, 12.53], [5.08, 0.63, 12.53], [0.0, 2.86, 13.16], [2.86, 0.0, 13.16], [2.23, 2.23, 13.79], [0.63, 5.08, 13.79], [3.48, 5.08, 15.39], [5.08, 2.23, 15.39], [0.0, 0.0, 16.02], [2.86, 2.86, 16.02], [2.23, 0.63, 16.65], [0.63, 3.48, 16.65], [3.48, 3.48, 18.25], [5.08, 0.63, 18.25], [0.0, 2.86, 18.87], [2.86, 0.0, 18.87], [2.23, 2.23, 19.5], [0.63, 5.08, 19.5], [3.48, 5.08, 21.1], [5.08, 2.23, 21.1], [0.0, 0.0, 21.73], [2.86, 2.86, 21.73], [2.23, 0.63, 22.36], [0.63, 3.48, 22.36], [3.49, 3.48, 23.96], [5.08, 0.62, 23.96], [5.71, 2.85, 24.58], [2.86, 5.71, 24.58], [2.22, 2.22, 25.19], [0.63, 5.08, 25.2], [3.5, 5.07, 26.82], [5.06, 2.19, 26.82], [0.05, 5.68, 27.38], [2.81, 2.84, 27.35], [2.28, 0.64, 28.07], [0.61, 3.47, 28.0], [5.57, 3.58, 41.12], [1.96, 2.82, 40.72], [4.15, 2.21, 39.87], [3.33, 0.16, 38.74], [2.75, 3.64, 38.69], [5.41, 3.66, 36.64], [1.91, 3.0, 36.58], [4.03, 2.25, 35.5], [3.3, 0.14, 34.44], [2.66, 3.66, 34.36], [5.38, 3.64, 32.32], [1.89, 3.01, 32.24], [4.01, 2.24, 31.16], [0.51, 2.95, 30.09], [2.71, 3.68, 30.01], [2.72, 0.72, 41.12], [4.82, 5.67, 40.72], [1.29, 5.07, 39.87], [0.48, 3.02, 38.74], [5.6, 0.78, 38.69], [2.56, 0.8, 36.64], [4.76, 0.14, 36.58], [1.17, 5.1, 35.5], [0.46, 2.98, 34.44], [5.5, 0.79, 34.34], [2.47, 0.8, 32.33], [4.66, 0.11, 32.21], [1.08, 5.11, 31.14], [3.13, 0.21, 30.07], [5.37, 0.77, 29.93]], "relaxed_positions_A": [[3.55, 3.59, 6.89], [5.02, 0.73, 6.88], [5.67, 2.86, 7.56], [2.9, 0.0, 7.57], [2.22, 2.24, 7.99], [0.63, 5.1, 7.99], [3.49, 5.07, 9.71], [5.08, 2.22, 9.71], [0.0, 5.71, 10.32], [2.85, 2.85, 10.32], [2.22, 0.64, 10.93], [0.64, 3.49, 10.93], [3.48, 3.48, 12.53], [5.08, 0.63, 12.53], [0.0, 2.86, 13.16], [2.86, 0.0, 13.16], [2.23, 2.23, 13.79], [0.63, 5.08, 13.79], [3.48, 5.08, 15.39], [5.08, 2.23, 15.39], [0.0, 0.0, 16.02], [2.86, 2.86, 16.02], [2.23, 0.63, 16.65], [0.63, 3.48, 16.65], [3.48, 3.48, 18.25], [5.08, 0.63, 18.25], [0.0, 2.86, 18.87], [2.86, 0.0, 18.87], [2.23, 2.23, 19.5], [0.63, 5.08, 19.5], [3.48, 5.08, 21.1], [5.08, 2.23, 21.1], [0.0, 0.0, 21.73], [2.86, 2.86, 21.73], [2.23, 0.63, 22.36], [0.63, 3.48, 22.36], [3.49, 3.49, 23.96], [5.08, 0.63, 23.96], [5.71, 2.86, 24.59], [2.86, 5.71, 24.59], [2.23, 2.22, 25.2], [0.63, 5.08, 25.21], [3.5, 5.09, 26.82], [5.06, 2.21, 26.83], [0.04, 5.7, 27.4], [2.81, 2.85, 27.38], [2.28, 0.65, 28.1], [0.6, 3.48, 28.03], [5.59, 3.54, 41.16], [1.97, 2.78, 40.76], [4.16, 2.17, 39.91], [3.35, 0.13, 38.78], [2.76, 3.61, 38.73], [5.43, 3.62, 36.68], [1.92, 2.96, 36.62], [4.05, 2.21, 35.54], [3.3, 0.12, 34.48], [2.67, 3.63, 34.39], [5.39, 3.59, 32.36], [1.89, 2.98, 32.27], [4.01, 2.2, 31.2], [0.53, 2.92, 30.13], [2.77, 3.64, 29.98], [2.73, 0.69, 41.16], [4.83, 5.64, 40.76], [1.31, 5.03, 39.91], [0.49, 2.98, 38.78], [5.62, 0.75, 38.73], [2.57, 0.77, 36.68], [4.78, 0.11, 36.62], [1.19, 5.07, 35.54], [0.47, 2.96, 34.48], [5.5, 0.76, 34.37], [2.46, 0.76, 32.37], [4.64, 0.07, 32.27], [1.06, 5.07, 31.17], [3.11, 0.19, 30.12], [5.37, 0.73, 29.91]], "largest_force_eV_per_A": 0.018}, "notes_on_the_results": {"warnings": ["Alone, the slab of PtP₂ has states deep in its gap, as a face that isn't fully reconstructed does. Its bare levels, the dipole and the work may therefore be far from a real surface's, and so may the line-up where the crystals hardly bond."]}, "run_times": ["structure search with the learned potential PET-MAD and D3 (78 atoms): 209 s on 16 vCPUs (AMD EPYC).", "r²SCAN+rVV10 potentials and edges of a bulk crystal in our DFT code (12 atoms): 4 s on 16 vCPUs (AMD EPYC).", "HSE06 band edges of a bulk crystal in our DFT code (12 atoms): 7 s on 16 vCPUs (AMD EPYC).", "r²SCAN+rVV10 relaxation of a slab in our DFT code, 3 runs (30 to 78 atoms): 56 to 323 s each on 16 vCPUs (Intel Xeon).", "r²SCAN+rVV10 single point of a slab in our DFT code, 3 runs (30 to 78 atoms): 44 to 581 s each on 16 vCPUs (Intel Xeon)."]}